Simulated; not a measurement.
{"material": "Pm-3m FeNi₃(110) on Fm-3m NiO(100)", "family": "metals on semiconductors and insulators", "design": {"substrate": "NiO", "film": "FeNi3", "fit": 1}, "method": "One abrupt interface between two stoichiometric slabs in vacuum, at 0 K, with the film strained to the substrate. Indices are on the axes of each space group's standard setting. Each crystal was relaxed beforehand in r²SCAN+rVV10 in VASP. The learned potential PET-MAD ranked its faces and endings, and with D3 chose the arrangement, and but for magnetic metals and some other magnets set the film's thinning and inner displacements and each slab's far face, which DFT holds as they are. r²SCAN+rVV10 in our DFT code (PAW, 480 eV, dipole correction) relaxed up to 6 Å on each side of the interface, and the same atoms of each slab alone, for up to three pairs of endings. The values are those of the pair with the highest work of separation less the cost of its two cuts, which is the potential's less what the bare slabs gain in DFT. Band edges are those of the unstrained bulk crystals in HSE06, plus any spin–orbit shift from r²SCAN in VASP, lined up by the atoms' potentials in each slab's middle, and followed to the interface along any field there.", "check_against_measurements": {"summary": "The barriers were compared with published measurements on 249 pairs, whatever face was measured and with a pair's two barriers related by its measured gap, and were 0.45 eV off for electrons and 0.53 for holes (root mean square), with the largest misses on wide gaps. Their differences between two substrates under one metal beat predicting none, though for electrons only narrowly without the gaps of over 5 eV, but those between two metals on one substrate didn't: they were 0.44 eV off against 0.38, though 70% of those measured at 0.2 eV or more had the right sign. The works were compared with those of 62 pairs, mostly from liquid drops on ceramics or glass and then raised by 28% (the median by which the solid metals' calculated surface energies exceed their liquids' measured surface tensions), and were 0.76 J/m² too high on average, most of all on nitrides, SiC and diamond, and their differences were worse than predicting none (1.04 against 0.54 J/m²). The dipole is unchecked. Where two metals' barriers were calculated to differ by 0.65 eV or more, the measured difference was typically a third of that, so a ranking of metals is the calculation's, and may not hold in real contacts. The 25 electron barriers that were calculated at 0.6 eV or less, with 1.5 eV or more for holes, were 0.5 eV too low on average. About a fifth of the library was added after this comparison: most of its magnets, ordered alloys and semimetals, every crystal of over 24 atoms, and those with Pr, Nd or a noble gas. Eleven electron barriers with those metals, seven of them Cr's, were then 0.77 eV off, or 0.43 without Cr on BN, which was 2.2 eV too low. Three more were stopped unfinished.", "properties": {"electron barrier": {"bar": "missed, with an error in a change of substrate of 0.63 eV, against a bar of 0.40 and 1.31 for predicting no change", "least_change_taken_as_resolved": "0.65 eV"}, "hole barrier": {"bar": "missed, with an error in a change of substrate of 0.80 eV, against a bar of 0.40 and 1.71 for predicting no change", "least_change_taken_as_resolved": "0.8 eV"}}, "failed": {"a barrier's change between two metals on one substrate": "an error of 0.44 eV, against a bar of 0.40 and 0.38 for predicting no change", "work of separation": "an error in a change of 1.04 J/m², against a bar of 0.45 and 0.54 for predicting no change"}}, "known_limit": "Against measurements of liquid metals on crystals with a gap, this method's works of separation did worse than predicting no change. They are those of ideal, clean faces, and can be many times the measured ones, above all on diamond, SiC and nitrides. Our DFT code often warns that a k-mesh, which is shifted off Γ, lacks the crystal's symmetry. For 107 bulk crystals with that warning, the HSE06 gaps were within 0.1 eV of VASP's. Its effect on the slabs is untested.", "warnings": ["HSE06 can miss a magnet's gap by over 1 eV. It makes those of iron(III)'s and chromium(III)'s oxides too wide, and those of manganese(II)'s compounds too narrow.", "Only one relative direction of the two magnets' spins was tried.", "Nothing tests how far the two crystals would react in time, or whether this interface could be grown. Other faces, endings or oxygen contents can give very different values."], "caution": "Some of these results are doubtful; see the notes after them.", "substrate": {"formula": "NiO", "space_group": "Fm-3m", "lattice_lengths_A": [4.149, 4.149, 4.149], "face": "(100)", "cells_in_the_ending": 1, "outer_planes_before_relaxing": "Ni₂O₂, Ni₂O₂ at 2.1 Å", "on_the_relaxed_bare_face": "each element's outermost atom lies at a depth of 0.0 Å for O and 0.0 Å for Ni", "space_group_note": "The group is that without the spins. The cell was relaxed in a magnetic order of lower symmetry.", "hse06_gap_eV": 4.63, "r2scan_rvv10_gap_without_spin_orbit_coupling_eV": 2.4, "spin_orbit_coupling_included": false, "bare_ionisation_energy_eV": 6.06, "bare_electron_affinity_eV": 1.43}, "film": {"formula": "FeNi3", "space_group": "Pm-3m", "lattice_lengths_A": [3.505, 3.505, 3.505], "face": "(110)", "cells_in_the_ending": 1, "outer_planes_before_relaxing": "FeNi, Ni₂ at 1.2 Å, FeNi at 2.5 Å", "on_the_relaxed_bare_face": "each element's outermost atom lies at a depth of 0.0 Å for Fe and 0.0 Å for Ni", "note": "The lattice lengths are the unstrained crystal's, and the bare levels the strained film's.", "bare_work_function_eV": 4.16}, "fit": "3 cells of FeNi₃(110) on 3 of NiO(100), with [1-11] along [01-1], in 51.6 Å² and 168 atoms; the film is strained by +2.6% and −3.4% in the plane and +0.4% along its normal", "values": {"electron_barrier_eV": 2.35, "hole_barrier_eV": 2.27, "work_of_separation_J_per_m2": 1.95, "shortest_distance_across_A": 1.98, "interface_dipole_eV": 0.38}, "standard_errors": {"work_of_separation_J_per_m2": 0.01, "electron_barrier_eV": 0.04, "hole_barrier_eV": 0.04, "interface_dipole_eV": 0.11, "shortest_distance_across_A": 0.01}, "definitions": {"electron_barrier_eV": "The substrate's conduction edge less the Fermi level.", "hole_barrier_eV": "The Fermi level less the substrate's valence edge.", "work_of_separation_J_per_m2": "The energy to part the interface into two relaxed slabs, with the film still strained.", "shortest_distance_across_A": "The shortest distance between an atom of the substrate and one of the film.", "interface_dipole_eV": "How far joining raises the film's levels against the substrate's, from where a common vacuum level puts them.", "standard_errors": "Rough allowances for tied endings, a field in a slab, charge in r²SCAN's bands or a semimetal's gap on the k-mesh. They aren't statistical, and leave out the method's own error."}, "search": ["the learned potential PET-MAD, with D3's dispersion, relaxed 32 placings of 2 pairs of endings, and has a work of separation of 1.25 J/m² for this one", "NiO ends, before relaxing and in one cell of its face, in Ni₂O₂, Ni₂O₂ at 2.1 Å", "FeNi₃ ends, before relaxing and in one cell of its face, in FeNi, Ni₂ at 1.2 Å, FeNi at 2.5 Å", "the potential has no spin, and was given Mg in place of Ni and Cr in place of Fe", "in the search, ferromagnetic FeNi₃ kept its bulk's structure throughout"], "other_endings": ["in the same DFT with FeNi₃ ending in Ni₂, FeNi at 1.2 Å, Ni₂ at 2.5 Å, which ranks 0.00 J/m² behind: electron barrier 2.44 eV, hole barrier 2.19 eV, dipole +0.60 eV and work of separation 1.98 J/m², with a bare work function of 4.47 eV for FeNi₃ and Ni–O nearest across (its joined cell's furthest atom, of Ni, moved 0.21 Å)", "another pair of endings ties with the first, in this ranking or in the potential's alone, so its values could have come first"], "bonding": "shortest distance across 1.98 Å (Fe–O, the film's atom first); contacts within 1.17 times their covalent radii and 0.7 Å of both atoms' shortest: Fe–O 5.8 per nm² at 1.98–2.19 Å, Ni–Ni 7.7 per nm² at 2.32–2.59 Å, Fe–Ni 7.7 per nm² at 2.49–2.66 Å", "magnetism": ["bulk NiO is antiferromagnetic, with 1.6 µB on Ni, which came lowest from 3 collinear starts in VASP's r²SCAN before it was relaxed, by 170 meV for each magnetic atom; longer and non-collinear orders weren't tried, and the real crystal's may differ", "in our DFT code's spheres, which differ from VASP's, its magnetic atoms nearest the interface have 1.4 µB on Ni, against 1.6 µB on Ni at the bare face; inside the slab they have 1.6 µB on Ni", "NiO's cells are counted as magnetic ones, and its slab's moments needn't cancel", "with spins started as in the bulk, the joined cell has 79.6 µB, and its parts 80.6"], "moments_of_the_structures_atoms_bohr_magnetons": [1.56, 0.06, -1.56, -0.06, 1.58, -0.03, -1.58, 0.03, 1.57, -0.0, -1.57, 0.0, 1.57, -0.0, -1.57, 0.0, 1.57, -0.0, -1.57, -0.0, 1.57, 0.0, -1.57, 0.0, 1.56, 0.01, -1.57, 0.01, 1.57, -0.0, -1.55, -0.01, 1.43, -0.03, -1.4, 0.08, 1.56, 0.06, -1.56, -0.06, 1.58, -0.03, -1.58, 0.03, 1.57, -0.0, -1.57, 0.0, 1.57, -0.0, -1.57, 0.0, 1.57, -0.0, -1.57, -0.0, 1.57, 0.0, -1.57, -0.0, 1.56, 0.01, -1.57, 0.01, 1.57, 0.01, -1.55, -0.01, 1.43, -0.06, -1.41, 0.09, 1.56, 0.06, -1.56, -0.06, 1.58, -0.03, -1.58, 0.03, 1.56, -0.0, -1.57, 0.0, 1.57, -0.0, -1.57, 0.0, 1.57, 0.0, -1.57, 0.0, 1.57, 0.0, -1.57, 0.0, 1.56, -0.01, -1.57, -0.01, 1.55, -0.01, -1.57, -0.02, 1.36, 0.04, -1.43, 0.04, 0.92, 0.92, 3.14, 0.8, 0.82, 0.82, 3.15, 0.8, 0.81, 0.82, 3.15, 0.81, 0.82, 0.82, 3.08, 0.79, 0.81, 0.82, 3.11, 0.84, 0.92, 0.91, 3.14, 0.79, 0.82, 0.82, 3.15, 0.8, 0.81, 0.81, 3.15, 0.81, 0.81, 0.81, 3.12, 0.76, 0.79, 0.79, 3.15, 0.81, 0.92, 0.92, 3.14, 0.79, 0.82, 0.82, 3.15, 0.8, 0.82, 0.81, 3.15, 0.82, 0.81, 0.82, 3.08, 0.79, 0.81, 0.8, 3.08, 0.65], "structure": {"cell_A": [[0.0, 5.862, 0.0], [-8.809, 0.0, 0.0], [0.0, 0.0, 44.8]], "symbols": "Ni O Ni O Ni O Ni O Ni O Ni O Ni O Ni O Ni O Ni O Ni O Ni O Ni O Ni O Ni O Ni O Ni O Ni O Ni O Ni O Ni O Ni O Ni O Ni O Ni O Ni O Ni O Ni O Ni O Ni O Ni O Ni O Ni O Ni O Ni O Ni O Ni O Ni O Ni O Ni O Ni O Ni O Ni O Ni O Ni O Ni O Ni O Ni O Ni O Ni O Ni O Ni O Ni O Ni O Ni Ni Fe Ni Ni Ni Fe Ni Ni Ni Fe Ni Ni Ni Fe Ni Ni Ni Fe Ni Ni Ni Fe Ni Ni Ni Fe Ni Ni Ni Fe Ni Ni Ni Fe Ni Ni Ni Fe Ni Ni Ni Fe Ni Ni Ni Fe Ni Ni Ni Fe Ni Ni Ni Fe Ni Ni Ni Fe Ni", "substrate_atoms": 108, "positions_from_the_learned_potential_A": [[-5.88, 5.84, 7.2], [-4.41, 1.44, 7.18], [-5.88, 2.91, 7.2], [-4.41, 4.37, 7.18], [-4.41, 1.44, 9.3], [-5.88, 2.91, 9.32], [-4.41, 4.37, 9.3], [-5.87, 5.84, 9.31], [-5.87, 2.91, 11.4], [-4.41, 4.37, 11.42], [-5.87, 5.84, 11.4], [-4.41, 1.44, 11.42], [-4.4, 4.37, 13.51], [-5.87, 5.84, 13.51], [-4.4, 1.44, 13.51], [-5.87, 2.91, 13.51], [-5.87, 5.84, 15.58], [-4.4, 1.45, 15.58], [-5.87, 2.91, 15.58], [-4.4, 4.38, 15.58], [-4.4, 1.45, 17.66], [-5.87, 2.92, 17.66], [-4.4, 4.38, 17.66], [-5.87, 5.85, 17.66], [-5.87, 2.92, 19.77], [-4.41, 4.38, 19.75], [-5.87, 5.85, 19.77], [-4.4, 1.45, 19.75], [-4.4, 4.4, 21.89], [-5.89, 0.0, 21.85], [-4.4, 1.44, 21.88], [-5.87, 2.91, 21.86], [-5.91, 5.83, 24.04], [-4.41, 1.43, 23.92], [-5.85, 2.91, 23.98], [-4.39, 4.43, 24.0], [-2.94, 5.84, 7.2], [-1.47, 1.44, 7.18], [-2.94, 2.91, 7.2], [-1.47, 4.37, 7.18], [-1.47, 1.44, 9.3], [-2.94, 2.91, 9.32], [-1.47, 4.37, 9.3], [-2.94, 5.84, 9.31], [-2.94, 2.91, 11.4], [-1.47, 4.37, 11.42], [-2.94, 5.84, 11.4], [-1.47, 1.44, 11.42], [-1.47, 4.37, 13.51], [-2.94, 5.84, 13.51], [-1.47, 1.44, 13.51], [-2.94, 2.91, 13.51], [-2.94, 5.84, 15.58], [-1.47, 1.45, 15.58], [-2.94, 2.91, 15.58], [-1.47, 4.38, 15.58], [-1.47, 1.45, 17.66], [-2.94, 2.92, 17.66], [-1.47, 4.38, 17.66], [-2.94, 5.85, 17.66], [-2.94, 2.92, 19.77], [-1.47, 4.38, 19.75], [-2.93, 5.84, 19.77], [-1.47, 1.45, 19.75], [-1.47, 4.36, 21.87], [-2.92, 5.83, 21.85], [-1.47, 1.45, 21.86], [-2.94, 2.93, 21.86], [-2.89, 0.01, 24.03], [-1.45, 1.44, 23.88], [-2.97, 2.9, 24.02], [-1.47, 4.31, 24.11], [-0.0, 5.84, 7.2], [-7.34, 1.44, 7.18], [-0.0, 2.91, 7.2], [-7.34, 4.37, 7.18], [-7.34, 1.44, 9.3], [-0.0, 2.91, 9.32], [-7.34, 4.37, 9.3], [-0.0, 5.84, 9.31], [-0.0, 2.91, 11.4], [-7.34, 4.37, 11.42], [-0.0, 5.84, 11.4], [-7.34, 1.44, 11.42], [-7.34, 4.37, 13.51], [-8.81, 5.84, 13.51], [-7.34, 1.44, 13.51], [-8.81, 2.91, 13.51], [-8.81, 5.84, 15.58], [-7.34, 1.45, 15.58], [-8.81, 2.91, 15.58], [-7.34, 4.38, 15.58], [-7.34, 1.45, 17.66], [-8.81, 2.92, 17.66], [-7.34, 4.38, 17.66], [-8.81, 5.85, 17.66], [-8.81, 2.92, 19.76], [-7.34, 4.38, 19.74], [-0.0, 5.85, 19.76], [-7.34, 1.45, 19.75], [-7.34, 4.38, 21.85], [-8.81, 5.85, 21.85], [-7.34, 1.46, 21.85], [-8.8, 2.91, 21.85], [-0.0, 5.85, 23.95], [-7.33, 1.48, 24.16], [-8.79, 2.92, 24.04], [-7.35, 4.39, 23.86], [-0.69, 1.74, 37.62], [-2.16, 5.65, 37.62], [-1.42, 3.69, 36.37], [-8.76, 5.65, 36.37], [-2.16, 5.65, 35.13], [-0.69, 1.74, 35.13], [-8.76, 5.65, 33.88], [-1.42, 3.69, 33.88], [-0.69, 1.74, 32.64], [-2.16, 5.65, 32.64], [-1.42, 3.69, 31.39], [-8.76, 5.65, 31.39], [-2.16, 5.65, 30.15], [-0.69, 1.74, 30.15], [-8.76, 5.65, 28.9], [-1.42, 3.69, 28.9], [-0.69, 1.74, 27.66], [-2.16, 5.65, 27.66], [-1.42, 3.69, 26.41], [-8.76, 5.65, 26.41], [-3.63, 3.69, 37.62], [-5.09, 1.74, 37.62], [-4.36, 5.65, 36.37], [-2.89, 1.74, 36.37], [-5.09, 1.74, 35.13], [-3.63, 3.69, 35.13], [-2.89, 1.74, 33.88], [-4.36, 5.65, 33.88], [-3.63, 3.69, 32.64], [-5.09, 1.74, 32.64], [-4.36, 5.65, 31.39], [-2.89, 1.74, 31.39], [-5.09, 1.74, 30.15], [-3.63, 3.69, 30.15], [-2.89, 1.74, 28.9], [-4.36, 5.65, 28.9], [-3.63, 3.69, 27.66], [-5.09, 1.74, 27.66], [-4.36, 5.65, 26.41], [-2.89, 1.74, 26.41], [-6.56, 5.65, 37.62], [-8.03, 3.69, 37.62], [-7.3, 1.74, 36.37], [-5.83, 3.69, 36.37], [-8.03, 3.69, 35.13], [-6.56, 5.65, 35.13], [-5.83, 3.69, 33.88], [-7.3, 1.74, 33.88], [-6.56, 5.65, 32.64], [-8.03, 3.69, 32.64], [-7.3, 1.74, 31.39], [-5.83, 3.69, 31.39], [-8.03, 3.69, 30.15], [-6.56, 5.65, 30.15], [-5.83, 3.69, 28.9], [-7.3, 1.74, 28.9], [-6.56, 5.65, 27.66], [-8.03, 3.69, 27.66], [-7.3, 1.74, 26.41], [-5.83, 3.69, 26.41]], "relaxed_positions_A": [[-5.88, 5.84, 7.2], [-4.41, 1.44, 7.18], [-5.88, 2.91, 7.2], [-4.41, 4.37, 7.18], [-4.41, 1.44, 9.3], [-5.88, 2.91, 9.32], [-4.41, 4.37, 9.3], [-5.87, 5.84, 9.31], [-5.87, 2.91, 11.4], [-4.41, 4.37, 11.42], [-5.87, 5.84, 11.4], [-4.41, 1.44, 11.42], [-4.4, 4.37, 13.51], [-5.87, 5.84, 13.51], [-4.4, 1.44, 13.51], [-5.87, 2.91, 13.51], [-5.87, 5.84, 15.58], [-4.4, 1.45, 15.58], [-5.87, 2.91, 15.58], [-4.4, 4.38, 15.58], [-4.4, 1.45, 17.66], [-5.87, 2.92, 17.66], [-4.4, 4.38, 17.66], [-5.87, 5.85, 17.66], [-5.87, 2.94, 19.74], [-4.41, 4.4, 19.75], [-5.88, 5.87, 19.74], [-4.4, 1.47, 19.74], [-4.42, 4.45, 21.84], [-5.88, 0.04, 21.82], [-4.41, 1.49, 21.82], [-5.88, 2.96, 21.82], [-5.93, 5.89, 23.99], [-4.43, 1.52, 23.83], [-5.86, 3.0, 23.91], [-4.4, 4.53, 23.98], [-2.94, 5.84, 7.2], [-1.47, 1.44, 7.18], [-2.94, 2.91, 7.2], [-1.47, 4.37, 7.18], [-1.47, 1.44, 9.3], [-2.94, 2.91, 9.32], [-1.47, 4.37, 9.3], [-2.94, 5.84, 9.31], [-2.94, 2.91, 11.4], [-1.47, 4.37, 11.42], [-2.94, 5.84, 11.4], [-1.47, 1.44, 11.42], [-1.47, 4.37, 13.51], [-2.94, 5.84, 13.51], [-1.47, 1.44, 13.51], [-2.94, 2.91, 13.51], [-2.94, 5.84, 15.58], [-1.47, 1.45, 15.58], [-2.94, 2.91, 15.58], [-1.47, 4.38, 15.58], [-1.47, 1.45, 17.66], [-2.94, 2.92, 17.66], [-1.47, 4.38, 17.66], [-2.94, 5.85, 17.66], [-2.94, 2.94, 19.75], [-1.47, 4.4, 19.75], [-2.94, 5.87, 19.75], [-1.48, 1.47, 19.73], [-1.47, 4.42, 21.84], [-2.93, 5.87, 21.83], [-1.48, 1.49, 21.81], [-2.95, 2.98, 21.83], [-2.91, 0.1, 23.98], [-1.46, 1.5, 23.81], [-2.99, 2.95, 23.94], [-1.5, 4.35, 24.02], [-0.0, 5.84, 7.2], [-7.34, 1.44, 7.18], [-0.0, 2.91, 7.2], [-7.34, 4.37, 7.18], [-7.34, 1.44, 9.3], [-0.0, 2.91, 9.32], [-7.34, 4.37, 9.3], [-0.0, 5.84, 9.31], [-0.0, 2.91, 11.4], [-7.34, 4.37, 11.42], [-0.0, 5.84, 11.4], [-7.34, 1.44, 11.42], [-7.34, 4.37, 13.51], [-8.81, 5.84, 13.51], [-7.34, 1.44, 13.51], [-8.81, 2.91, 13.51], [-8.81, 5.84, 15.58], [-7.34, 1.45, 15.58], [-8.81, 2.91, 15.58], [-7.34, 4.38, 15.58], [-7.34, 1.45, 17.66], [-8.81, 2.92, 17.66], [-7.34, 4.38, 17.66], [-8.81, 5.85, 17.66], [-8.81, 2.94, 19.74], [-7.35, 4.4, 19.73], [-0.0, 5.87, 19.74], [-7.34, 1.47, 19.74], [-7.35, 4.43, 21.81], [-8.82, 5.89, 21.8], [-7.35, 1.49, 21.82], [-8.81, 2.95, 21.83], [-0.04, 5.93, 23.94], [-7.34, 1.54, 23.94], [-8.79, 2.98, 23.92], [-7.37, 4.46, 23.81], [-0.67, 1.68, 37.2], [-2.14, 5.59, 37.2], [-1.4, 3.63, 35.96], [-8.74, 5.59, 35.96], [-2.14, 5.59, 34.71], [-0.67, 1.68, 34.71], [-8.74, 5.59, 33.47], [-1.4, 3.63, 33.47], [-0.67, 1.68, 32.22], [-2.14, 5.59, 32.22], [-1.4, 3.64, 30.98], [-8.75, 5.59, 30.99], [-2.15, 5.59, 29.75], [-0.68, 1.69, 29.74], [-8.76, 5.59, 28.54], [-1.4, 3.63, 28.47], [-0.69, 1.7, 27.2], [-2.14, 5.59, 27.25], [-1.45, 3.73, 25.97], [-8.67, 5.54, 26.22], [-3.6, 3.63, 37.2], [-5.07, 1.68, 37.2], [-4.34, 5.59, 35.96], [-2.87, 1.68, 35.96], [-5.07, 1.68, 34.71], [-3.6, 3.63, 34.71], [-2.87, 1.68, 33.47], [-4.34, 5.59, 33.47], [-3.6, 3.63, 32.22], [-5.07, 1.68, 32.22], [-4.34, 5.58, 30.98], [-2.87, 1.68, 30.98], [-5.07, 1.67, 29.75], [-3.6, 3.63, 29.75], [-2.87, 1.68, 28.48], [-4.33, 5.57, 28.47], [-3.58, 3.61, 27.23], [-5.06, 1.64, 27.24], [-4.38, 5.52, 25.94], [-2.9, 1.64, 26.06], [-6.54, 5.59, 37.2], [-8.01, 3.63, 37.2], [-7.28, 1.68, 35.96], [-5.81, 3.63, 35.96], [-8.01, 3.63, 34.71], [-6.54, 5.59, 34.71], [-5.81, 3.63, 33.47], [-7.28, 1.68, 33.47], [-6.54, 5.59, 32.22], [-8.01, 3.63, 32.22], [-7.28, 1.68, 30.97], [-5.81, 3.63, 30.99], [-8.01, 3.63, 29.75], [-6.54, 5.58, 29.74], [-5.81, 3.62, 28.53], [-7.28, 1.67, 28.47], [-6.52, 5.59, 27.27], [-8.03, 3.57, 27.24], [-7.28, 1.61, 25.92], [-5.83, 3.6, 26.21]], "largest_force_eV_per_A": 0.204}, "notes_on_the_results": {"warnings": ["Relaxation hadn't settled in the joined cell (0.20 eV/Å)."]}, "run_times": ["structure search with the learned potential PET-MAD and D3 (168 atoms): 417 s on 16 vCPUs (AMD EPYC).", "r²SCAN+rVV10 potentials and edges of a bulk crystal in our DFT code (4 atoms): 7 s on 16 vCPUs (AMD EPYC).", "HSE06 band edges of a bulk crystal in our DFT code (4 atoms): 9 s on 16 vCPUs (AMD EPYC).", "r²SCAN+rVV10 relaxation of a slab in our DFT code, 8 runs (60 to 168 atoms): 259 to 4,444 s each on 16 vCPUs (Intel Xeon).", "r²SCAN+rVV10 single point of a slab in our DFT code, 2 runs (168 atoms): 588 to 777 s each on 60 vCPUs (AMD EPYC, Intel Xeon).", "r²SCAN+rVV10 single point of a slab in our DFT code, 3 runs (60 to 108 atoms): 457 to 581 s each on 16 vCPUs (Intel Xeon)."]}